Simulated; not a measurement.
{"property": "segregation of a dopant, solute or vacancy to a planar fault", "host": "Ru", "host_structure": "hcp", "fault": "top of the slip by 1/3[1 -1 0 0] on (0 0 0 1)", "guest": "Ir on a site of Ru", "series": ["Guests on sites of Ru at the top of the slip by 1/3[1 -1 0 0] on (0 0 0 1) in hcp Ru"], "definition": "A segregation energy is that of the cell with the guest at a site, less that with it at the reference, 9.7 Å from the fault's middle. A negative one means that the fault binds the guest. The crystal has slipped by 0.56 of the vector, where its energy is highest, so a negative one lowers the barrier to slip.", "method": "r²SCAN, with plane waves and PAW, in a fixed periodic cell of 120 sites, in which the faults lie 21 Å apart and the guest 9.4 Å from its images. The learned potential PET-MAD, which knows no charge, relaxed 15 starts, with the guest or its neighbours pushed off each site. r²SCAN relaxed every atom, from each ideal site, keeping each start's symmetry, with each atomic plane's centre held sideways. The plane waves faded out smoothly about a cutoff of 570 eV, with Gaussian smearing of 0.2 eV, and energies are taken to zero width. It was relaxed on 4×4×1 k-points, and its energy is on 7×7×2. The DFT code's search for lower electronic states ran on each final structure, on the coarser mesh, and included magnetic ones. PBEsol and RPBE repeated the main sites as single points on r²SCAN's structures, at 360 and 360 eV. The structures were scaled by 0.996 for PBEsol and 1.011 for RPBE, which brings the pure host to that functional's own volume. There is no spin–orbit coupling, and no vibration or temperature. Neighbours are listed out to 3.22 Å, or to 1.22 times the nearest one's distance if that is more.", "known_errors": "These segregation energies haven't been checked against measurements. Wider or longer cells, or denser k-meshes, moved the energies of ten substitutional solutes in nonmagnetic elemental metals by 0.005 eV (5%) on average, and at most by 0.02. Larger cells weren't tried in compounds. A search with three times the starts and no symmetry changed one of 13 cases drawn at random, none of them an interstitial, by over 0.01 eV. That was Ni in TiN, by 0.06, which can leave its site in several directions. A metal's expansion is an estimate, corrected by the finer mesh's stress and a guessed stiffness, and can differ by 0.05 Å from its relaxed structure's.", "doubts": ["Some of these results are doubtful; see the notes after them."], "segregation_energy_on_the_site_nearest_the_fault's_middle_eV": {"r2SCAN": -0.073, "PBEsol": -0.069, "RPBE": -0.065}, "agreement": "The methods agree on the sign. They span 0.008, or 12% of their mean size.", "sites": [{"height_ang": -1.15, "segregation_energy_eV": {"r2SCAN": -0.073, "PBEsol": -0.069, "RPBE": -0.065}, "r2SCAN": {"without_the_guest": {"neighbours_ang": "3 Ru at 2.618, 2 Ru at 2.673, 6 Ru at 2.704, 1 Ru at 3.219", "bader_charge_e": -0.02}, "neighbours_ang": "3 Ru at 2.641, 2 Ru at 2.670, 4 Ru at 2.712, 2 Ru at 2.719, 1 Ru at 3.210", "move_off_the_site_ang": 0.01, "bader_charge_e": -0.44, "segregation_on_the_coarser_mesh_eV": -0.068}}, {"height_ang": -3.25, "segregation_energy_eV": {"r2SCAN": 0.033, "PBEsol": 0.032, "RPBE": 0.031}, "r2SCAN": {"without_the_guest": {"neighbours_ang": "3 Ru at 2.618, 3 Ru at 2.633, 6 Ru at 2.704", "bader_charge_e": 0.02}, "neighbours_ang": "3 Ru at 2.639, 3 Ru at 2.645, 6 Ru at 2.709", "move_off_the_site_ang": 0.0, "bader_charge_e": -0.41, "segregation_on_the_coarser_mesh_eV": 0.033}}, {"height_ang": -5.37, "segregation_energy_eV": {"r2SCAN": -0.005}, "r2SCAN": {"without_the_guest": {"neighbours_ang": "3 Ru at 2.633, 3 Ru at 2.654, 6 Ru at 2.704", "bader_charge_e": 0.0}, "neighbours_ang": "3 Ru at 2.645, 3 Ru at 2.661, 6 Ru at 2.711", "move_off_the_site_ang": 0.0, "bader_charge_e": -0.43, "segregation_on_the_coarser_mesh_eV": 0.001}}, {"height_ang": -7.52, "segregation_energy_eV": {"r2SCAN": -0.022}, "r2SCAN": {"without_the_guest": {"neighbours_ang": "3 Ru at 2.643, 3 Ru at 2.654, 6 Ru at 2.704", "bader_charge_e": -0.01}, "neighbours_ang": "3 Ru at 2.655, 3 Ru at 2.663, 6 Ru at 2.711", "move_off_the_site_ang": 0.0, "bader_charge_e": -0.44, "segregation_on_the_coarser_mesh_eV": -0.016}}, {"height_ang": 9.65, "role": "the reference", "stands_at_eV": 0.0, "r2SCAN": {"without_the_guest": {"neighbours_ang": "3 Ru at 2.636, 3 Ru at 2.643, 6 Ru at 2.704", "bader_charge_e": 0.0}, "neighbours_ang": "3 Ru at 2.648, 3 Ru at 2.653, 6 Ru at 2.710", "move_off_the_site_ang": 0.0, "bader_charge_e": -0.43}}], "change_in_the_fault's_energy_for_each_percent_of_those_sites_mJ_per_m2": {"about": "It's an estimate for dilute guests spread at random, with no segregation. One part sums the energies on the 6 atomic planes of Ru nearest the fault, and is uncertain by about 3.3, from the reference alone. The other is from the fault's own stress, as each per cent changes the lattice by +0.015%, taken as alike along all axes.", "r2SCAN": -2.1, "its_parts": {"from_the_sites": -2.2, "from_the_lattice": 0.1}}, "relaxation_volume_at_the_reference_from_the_cell's_pressure_r2SCAN_ang3": 0.6, "clean_fault_r2SCAN": {"energy_mJ_per_m2": 1026, "expansion_along_the_normal_ang": 0.11, "volume_for_each_site_ang3": 13.57}, "perfect_crystal_r2SCAN": {"space_group": "P6_3/mmc (194)", "unstrained_cell_to_which_the_indices_refer": {"a_ang": 2.704, "b_ang": 2.704, "c_ang": 4.263, "alpha": 90.0, "beta": 90.0, "gamma": 120.0}, "bulk_modulus_at_fixed_shape_and_sites_GPa": 338}, "structures_r2SCAN": {"about": "The atoms are those nearest the guest, in Å from it, with z along the fault's normal.", "cell_ang": [[8.113, -4.684, 0.0], [0.0, 9.368, 0.0], [0.0, 0.874, 21.427]], "at_a_height_of_-1.15_ang": ["Ir 0.000 0.000 0.000", "Ru -1.358 -0.779 -2.126", "Ru 0.000 1.569 -2.124", "Ru 1.358 -0.779 -2.126", "Ru -1.353 0.098 2.300", "Ru 1.353 0.098 2.300", "Ru 2.710 0.002 -0.010", "Ru -2.710 0.002 -0.010", "Ru -1.358 -2.349 -0.015", "Ru 1.358 -2.349 -0.015", "Ru 1.355 2.358 -0.011", "Ru -1.355 2.358 -0.011", "Ru 0.000 -2.247 2.293", "Ru 0.000 2.441 2.295", "Ru 0.000 -3.120 -2.122", "Ru 2.704 1.565 -2.118", "Ru -2.704 1.565 -2.118", "Ru -2.705 -2.245 2.292", "Ru 2.705 -2.245 2.292", "Ru 0.000 0.004 -4.238", "Ru 2.705 2.439 2.292", "Ru -2.705 2.439 2.292", "Ru 0.000 0.878 4.398", "Ru -2.705 -3.119 -2.120", "Ru 2.705 -3.119 -2.120", "Ru 4.056 -0.777 -2.118", "Ru -4.056 -0.777 -2.118", "Ru -1.352 3.907 -2.119", "Ru 0.000 -4.678 -0.017", "Ru -4.056 -2.339 -0.013"], "at_the_reference": ["Ir 0.000 0.000 0.000", "Ru 1.357 0.784 2.135", "Ru 0.000 -1.566 2.135", "Ru -1.357 0.784 2.135", "Ru 1.357 0.784 -2.141", "Ru 0.000 -1.567 -2.141", "Ru -1.357 0.784 -2.141", "Ru 1.356 2.347 0.001", "Ru 2.710 0.001 0.002", "Ru -1.355 -2.347 0.002", "Ru 1.355 -2.347 0.002", "Ru -2.710 0.001 0.002", "Ru -1.356 2.347 0.001", "Ru -2.707 -1.562 2.127", "Ru 2.707 -1.562 2.127", "Ru 0.000 3.125 2.127", "Ru -2.707 -1.563 -2.133", "Ru 2.707 -1.563 -2.133", "Ru 0.000 3.126 -2.133", "Ru 0.000 0.000 4.262", "Ru 0.000 0.000 -4.281", "Ru 2.704 3.124 2.126", "Ru 1.353 -3.904 2.126", "Ru -2.704 3.124 2.126", "Ru -1.353 -3.904 -2.132", "Ru 1.353 -3.904 -2.132", "Ru -2.704 3.124 -2.132", "Ru 0.000 -4.684 0.001", "Ru -4.056 2.342 0.002"]}, "notes_on_the_results": {"doubts": ["The two farthest sites differ by 0.022 eV, or 30% of the largest energy near the fault, so the reference is that uncertain."]}, "run_times": ["r²SCAN relaxation of the perfect crystal, in the DFT code (2 atoms): 19 s on 8 vCPUs (AMD EPYC).", "r²SCAN single points of the perfect crystal, in the DFT code (10 atoms): 38 s on 8 vCPUs (AMD EPYC).", "r²SCAN relaxations and single points along a slip, in the DFT code, 2 runs (10 atoms): 110 to 1,107 s each on 16 vCPUs (AMD EPYC).", "a search of a guest's sites and forms on the learned potential PET-MAD (120 atoms): 60 s on 16 vCPUs (AMD EPYC).", "r²SCAN runs of the wide cell without a guest, in the DFT code, 2 runs (120 atoms): 147 to 1,197 s each on 16 vCPUs (AMD EPYC).", "r²SCAN relaxation and single point of a guest at one site, in the DFT code, 5 runs (120 atoms): 2,522 to 3,754 s each on 16 vCPUs (AMD EPYC, Intel Xeon).", "PBEsol search for the perfect crystal's volume, in the DFT code (2 atoms): 7 s on 8 vCPUs (AMD EPYC).", "PBEsol single points on r²SCAN's structures, in the DFT code, 3 runs (120 atoms): 796 to 995 s each on 16 vCPUs (AMD EPYC).", "RPBE search for the perfect crystal's volume, in the DFT code (2 atoms): 9 s on 8 vCPUs (AMD EPYC).", "RPBE single points on r²SCAN's structures, in the DFT code, 3 runs (120 atoms): 845 to 858 s each on 16 vCPUs (AMD EPYC)."]}